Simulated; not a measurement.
{"series": "Adsorption of HNMe2 on wurtzite ZnO(10-10)", "what_changes": "how the surface is ended", "about": "These values are gathered from the members' own records, and the series may have further members that aren't given here. A pair of members is compared in the methods that have both. The methods disagree on it if two put it in opposite orders, each by more than any stated margin, and it's otherwise too close to tell if one is within that margin. Signs are counted likewise. A percentage is null where the mean size is within the margin. Agreement between methods doesn't show that they're right.", "quantities": [{"quantity": "adsorption energy, in eV", "methods_and_checks": ["Plane-wave PAW DFT, with one adsorbate in a periodic slab's cell. A learned potential proposed the poses, r²SCAN+rVV10 relaxed the best, and the other functionals took its lowest structure, which they relaxed again on metals and left as it was elsewhere, so another form may be lower in them. Each value is for the lowest structure found in which the adsorbate stays whole, counted from the clean slab and the free adsorbate, and is negative for binding. A member that reacted in every start, or in effect in its lowest structure, is missing. Reactions weren't searched for and no barrier was calculated, so a member with no remark on a lower product may be only metastable too. Members can also differ in their cell, as each one's coverage shows, and unlike surfaces in their slab's thickness and in how fully they're ended."], "members": [{"member": "bare wurtzite ZnO(10-10)", "note": "0.7 per nm²; N bonded to the surface's Zn at 2.04 Å, hydrogen-bonded", "r²SCAN+rVV10": -1.75, "rev-vdW-DF2": -1.6, "RPBE-D3": -1.7, "HSE06-D3": -1.69, "ωB97M-V": -1.71}, {"member": "fluorinated wurtzite ZnO(10-10), with 11.9 F per nm²", "note": "0.7 per nm²; N bonded to the surface's Zn at 2.01 Å, hydrogen-bonded, with 1 Zn–O bond of the slab opened; counted from a metastable form of the clean slab; its class is unchecked against measurements", "r²SCAN+rVV10": -1.55, "rev-vdW-DF2": -1.5, "RPBE-D3": -1.47, "HSE06-D3": -1.5, "ωB97M-V": -1.55}, {"member": "hydroxylated wurtzite ZnO(10-10), with 3.0 terminal OH, 3.0 bridging OH and 3.0 H₂O per nm²", "note": "0.7 per nm²; hydrogen-bonded; its class is unchecked against measurements", "r²SCAN+rVV10": -0.79, "rev-vdW-DF2": -0.7, "RPBE-D3": -0.7, "HSE06-D3": -0.75, "ωB97M-V": -0.65}], "agreement": {"margin": 0.05, "all methods": {"on_each_member's_sign": {"agree": 3, "disagree": 0}, "on_each_pair's_order": {"agree": 3, "disagree": 0}}, "rev-vdW-DF2 against r²SCAN+rVV10": {"on_each_member's_sign": {"agree": 3, "disagree": 0}, "on_each_pair's_order": {"agree": 3, "disagree": 0}, "mean_difference": 0.0967, "mean_absolute_difference_as_percent_of_the_mean_size": 7.1, "mean_absolute_difference_in_changes_between_members_as_percent_of_their_mean_size": 10.4}, "RPBE-D3 against r²SCAN+rVV10": {"on_each_member's_sign": {"agree": 3, "disagree": 0}, "on_each_pair's_order": {"agree": 3, "disagree": 0}, "mean_difference": 0.0733, "mean_absolute_difference_as_percent_of_the_mean_size": 5.4, "mean_absolute_difference_in_changes_between_members_as_percent_of_their_mean_size": 4.2}, "HSE06-D3 against r²SCAN+rVV10": {"on_each_member's_sign": {"agree": 3, "disagree": 0}, "on_each_pair's_order": {"agree": 3, "disagree": 0}, "mean_difference": 0.05, "mean_absolute_difference_as_percent_of_the_mean_size": 3.7, "mean_absolute_difference_in_changes_between_members_as_percent_of_their_mean_size": 2.1}, "ωB97M-V against r²SCAN+rVV10": {"on_each_member's_sign": {"agree": 3, "disagree": 0}, "on_each_pair's_order": {"agree": 3, "disagree": 0}, "mean_difference": 0.06, "mean_absolute_difference_as_percent_of_the_mean_size": 4.4, "mean_absolute_difference_in_changes_between_members_as_percent_of_their_mean_size": 14.6}}}]}